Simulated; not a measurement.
{"series": "Adsorption of H2O on amorphous Al₂O₃", "what_changes": "how the surface is ended", "about": "These values are gathered from the members' own records, and the series may have further members that aren't given here. A pair of members is compared in the methods that have both. The methods disagree on it if two put it in opposite orders, each by more than any stated margin, and it's otherwise too close to tell if one is within that margin. Signs are counted likewise. A percentage is null where the mean size is within the margin. Agreement between methods doesn't show that they're right.", "quantities": [{"quantity": "adsorption energy, in eV", "methods_and_checks": ["Plane-wave PAW DFT, with one adsorbate in a periodic slab's cell. A learned potential proposed the poses, r²SCAN+rVV10 relaxed the best, and the other functionals took its lowest structure, which they relaxed again on metals and left as it was elsewhere, so another form may be lower in them. Each value is for the lowest structure found in which the adsorbate stays whole, counted from the clean slab and the free adsorbate, and is negative for binding. A member that reacted in every start, or in effect in its lowest structure, is missing. Reactions weren't searched for and no barrier was calculated, so a member with no remark on a lower product may be only metastable too. Members can also differ in their cell, as each one's coverage shows, and unlike surfaces in their slab's thickness and in how fully they're ended."], "members": [{"member": "bare amorphous Al₂O₃", "note": "0.9 per nm²; O bonded to the surface's Al at 1.99 Å, hydrogen-bonded; the search also met a lower product of a reaction, at -2.18 eV in r²SCAN+rVV10; its class is unchecked against measurements. ", "rev-vdW-DF2": -1.19, "RPBE-D3": -1.12, "HSE06-D3": -1.24, "ωB97M-V": -1.31}, {"member": "amorphous Al₂O₃ with 7.2 F per nm²", "note": "0.9 per nm²; O bonded to the surface's Al at 1.95 Å, hydrogen-bonded, with 1 Al–F bond of the slab opened; counted from a metastable form of the clean slab; its class is unchecked against measurements", "r²SCAN+rVV10": -1.39, "rev-vdW-DF2": -1.27, "RPBE-D3": -1.21, "HSE06-D3": -1.32, "ωB97M-V": -1.35}, {"member": "amorphous Al₂O₃ with 7.2 OH per nm²", "note": "0.9 per nm²; O bonded to the surface's Al at 2.18 Å, hydrogen-bonded, reaching below the outermost atoms; counted from a metastable form of the clean slab; its class is unchecked against measurements", "r²SCAN+rVV10": -0.96, "rev-vdW-DF2": -0.81, "RPBE-D3": -0.72, "HSE06-D3": -0.82, "ωB97M-V": -0.94}]}]}